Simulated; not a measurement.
{"formula": "Ca5Pt2In", "space_group": "I4/mcm", "property": "Bader charges", "method": {"name": "r²SCAN, with Bader's analysis of the density", "program": "our DFT code", "known_error": "In our tests on over 100 crystals, our DFT code's and VASP's mean charges of an element differed by 0.01 e in the median, and by about 0.3 e at most, in perchlorates, where our DFT code's match a calculation with all the electrons."}, "notes": ["A Bader charge is not an oxidation state: in a salt it's usually smaller, and in an alloy it also counts how the atoms share the space.", "Our own script averages the atoms' charges, and gives any maximum of the density on a bond between two like atoms of a non-metal or metalloid to those atoms.", "Electrons between the atoms, as in an electride, count as an atom's unless the density has a maximum there.", "The values leave out spin–orbit coupling."], "structure": {"cell": {"a": 7.851, "c": 14.393}, "sites": [["Ca", "4c", 0, 0, 0], ["Ca", "16l", 0.1698, 0.6698, 0.1342], ["Pt", "8h", 0.3742, 0.8742, 0], ["In", "4a", 0, 0, 0.25]], "relaxed_in": "r²SCAN", "starting_structure": "a guess, made by putting other elements into another crystal's structure, and relaxing or resizing it with learned potentials"}, "values": {"mean_charges_e": {"Ca": 1.3, "Pt": -1.97, "In": -2.59}, "mean_basin_volumes_Å3": {"Ca": 16.3, "Pt": 38.3, "In": 63.5}}, "ground_state": {"method": "r²SCAN", "program": "our DFT code", "energy_above_hull_meV_per_atom": 0, "magnetic_order": "none"}, "run_times": {"this_property": ["Our DFT code, r²SCAN single point with Bader charges (16 atoms, 200 k-points): 38 s on 4 vCPUs (AMD EPYC)."]}}